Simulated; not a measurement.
{"series": "Paramagnetic pairs with Mg on a site of Hf in monoclinic HfO₂, at the charge +2", "what_changes": "its partner (a small v is a vacancy)", "about": "These values are gathered from the members' own records, and the series may have further members that aren't given here. A pair of members is compared in the methods that have both. The methods disagree on it if two put it in opposite orders, each by more than any stated margin, and it's otherwise too close to tell if one is within that margin. Signs are counted likewise. A percentage is null where the mean size is within the margin. Agreement between methods doesn't show that they're right.", "quantities": [{"quantity": "the principal hyperfine coupling of ¹⁷⁷Hf, for the shell and along the axis where it's largest in HSE06, in MHz", "methods_and_checks": ["These are calculated by DFT in VASP, in HSE06, a dielectric-dependent PBE0, r²SCAN and PBEsol, all at HSE06's static structure, with no spin–orbit coupling. Even in the hybrids, a small isotropic part can be off by tens of per cent or more for that reason, as each record's tests on radicals show. Each cell has one k-point. For the same spin density a coupling goes as 1/S. Against measured couplings, HSE06's median error in size was 7% for nuclei other than transition-metal guests' own, which passed our check, and 39% for those, which missed it: d³ and d⁵ ions were too small, and the d⁷ and d⁸ ions of Co, Ni and Cu too large."], "members": [{"member": "Cu_i, S = 1/2", "HSE06": -22.1, "DD-PBE0": -21.5, "r²SCAN": -20.7, "PBEsol": -15.3}, {"member": "N_O, S = 1/2", "note": "on site 2 of O's 2 kinds (3 Hf at a mean 2.08 Å in the crystal)", "HSE06": 32.4, "DD-PBE0": 32.9, "r²SCAN": 33.1, "PBEsol": 35.2}], "agreement": {"margin": 1.0, "all methods": {"on_each_member's_sign": {"agree": 2, "disagree": 0}, "on_each_pair's_order": {"agree": 1, "disagree": 0}}, "DD-PBE0 against HSE06": {"on_each_member's_sign": {"agree": 2, "disagree": 0}, "on_each_pair's_order": {"agree": 1, "disagree": 0}, "mean_difference": 0.55, "mean_absolute_difference_as_percent_of_the_mean_size": 2.0, "mean_absolute_difference_in_changes_between_members_as_percent_of_their_mean_size": 0.2}, "r²SCAN against HSE06": {"on_each_member's_sign": {"agree": 2, "disagree": 0}, "on_each_pair's_order": {"agree": 1, "disagree": 0}, "mean_difference": 1.05, "mean_absolute_difference_as_percent_of_the_mean_size": 3.9, "mean_absolute_difference_in_changes_between_members_as_percent_of_their_mean_size": 1.3}, "PBEsol against HSE06": {"on_each_member's_sign": {"agree": 2, "disagree": 0}, "on_each_pair's_order": {"agree": 1, "disagree": 0}, "mean_difference": 4.8, "mean_absolute_difference_as_percent_of_the_mean_size": 17.6, "mean_absolute_difference_in_changes_between_members_as_percent_of_their_mean_size": 7.3}}}, {"quantity": "the principal hyperfine coupling of ¹⁷O, for the shell and along the axis where it's largest in HSE06, in MHz", "methods_and_checks": ["These are calculated by DFT in VASP, in HSE06, a dielectric-dependent PBE0, r²SCAN and PBEsol, all at HSE06's static structure, with no spin–orbit coupling. Even in the hybrids, a small isotropic part can be off by tens of per cent or more for that reason, as each record's tests on radicals show. Each cell has one k-point. For the same spin density a coupling goes as 1/S. Against measured couplings, HSE06's median error in size was 7% for nuclei other than transition-metal guests' own, which passed our check, and 39% for those, which missed it: d³ and d⁵ ions were too small, and the d⁷ and d⁸ ions of Co, Ni and Cu too large."], "members": [{"member": "Cu_i, S = 1/2", "HSE06": -288.0, "DD-PBE0": -280.0, "r²SCAN": -293.0, "PBEsol": -175.0}, {"member": "N_O, S = 1/2", "note": "on site 2 of O's 2 kinds (3 Hf at a mean 2.08 Å in the crystal)", "HSE06": -94.8, "DD-PBE0": -93.2, "r²SCAN": -104.0, "PBEsol": -80.7}], "agreement": {"margin": 1.0, "all methods": {"on_each_member's_sign": {"agree": 2, "disagree": 0}, "on_each_pair's_order": {"agree": 1, "disagree": 0}}, "DD-PBE0 against HSE06": {"on_each_member's_sign": {"agree": 2, "disagree": 0}, "on_each_pair's_order": {"agree": 1, "disagree": 0}, "mean_difference": 4.8, "mean_absolute_difference_as_percent_of_the_mean_size": 2.5, "mean_absolute_difference_in_changes_between_members_as_percent_of_their_mean_size": 3.3}, "r²SCAN against HSE06": {"on_each_member's_sign": {"agree": 2, "disagree": 0}, "on_each_pair's_order": {"agree": 1, "disagree": 0}, "mean_difference": -7.1, "mean_absolute_difference_as_percent_of_the_mean_size": 3.7, "mean_absolute_difference_in_changes_between_members_as_percent_of_their_mean_size": 2.2}, "PBEsol against HSE06": {"on_each_member's_sign": {"agree": 2, "disagree": 0}, "on_each_pair's_order": {"agree": 1, "disagree": 0}, "mean_difference": 63.5, "mean_absolute_difference_as_percent_of_the_mean_size": 33.2, "mean_absolute_difference_in_changes_between_members_as_percent_of_their_mean_size": 51.2}}}]}